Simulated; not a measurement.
{"series": "The size of Zr on a site of Al in crystals with a gap, at the charge -1", "what_changes": "the host", "about": "These values are gathered from the members' own records, and the series may have further members that aren't given here. A pair of members is compared in the methods that have both. The methods disagree on it if two put it in opposite orders, each by more than any stated margin, and it's otherwise too close to tell if one is within that margin. Signs are counted likewise. A percentage is null where the mean size is within the margin. Agreement between methods doesn't show that they're right.", "quantities": [{"quantity": "the relaxation volume with the Fermi level tied to the valence band's edge, in Å³", "methods_and_checks": ["Plane-wave PAW DFT, from supercells' stresses, with each method on its own lattice. Against measurements, and as a share of their mean size, HSE06 missed the volumes of 12 dopants in Si, Ge, GaAs and diamond by 20% on average, the pressure shifts of 16 levels in Si, Ge, GaAs and InP by 19%, and the traceless dipoles of 6 defects in Si and diamond by 26%, with every clear sign right. Most of those levels' shifts are largely the band's own. No other host was checked, and so no oxide or nitride."], "members": [{"member": "wurtzite AlN", "HSE06": 10.9, "DD-r²SCAN": 11.2, "r²SCAN": 11.0}, {"member": "α-Al2O3", "HSE06": 14.5, "DD-r²SCAN": 14.5, "r²SCAN": 14.6}], "agreement": {"margin": 0.7, "all methods": {"on_each_member's_sign": {"agree": 2, "disagree": 0}, "on_each_pair's_order": {"agree": 1, "disagree": 0}}, "DD-r²SCAN against HSE06": {"on_each_member's_sign": {"agree": 2, "disagree": 0}, "on_each_pair's_order": {"agree": 1, "disagree": 0}, "mean_difference": 0.15, "mean_absolute_difference_as_percent_of_the_mean_size": 1.2, "mean_absolute_difference_in_changes_between_members_as_percent_of_their_mean_size": 8.3}, "r²SCAN against HSE06": {"on_each_member's_sign": {"agree": 2, "disagree": 0}, "on_each_pair's_order": {"agree": 1, "disagree": 0}, "mean_difference": 0.1, "mean_absolute_difference_as_percent_of_the_mean_size": 0.8, "mean_absolute_difference_in_changes_between_members_as_percent_of_their_mean_size": 0.0}}}]}